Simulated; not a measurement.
{"property": "local vibrational modes of a defect", "host": "hafnon, HfSiO₄", "formula": "HfSiO4", "defect": "B on a site of Si paired with Ti on a site of Hf", "symbol": "B_Si–Ti_Hf", "charge": "-1", "space_group_of_the_host": "I4_1/amd", "series": ["Local modes of B on a site of Si paired with another defect, in hafnon, HfSiO₄", "Local modes of B_Si–Ti_Hf in hafnon, HfSiO₄, by charge", "Local modes of B_Si–Ti_Hf(-1) across hosts"], "method": "Every value is calculated by DFT, and not measured, in the plane-wave PAW program VASP 6.6.1, and is in the meta-GGA r²SCAN unless it's under another method's name. The cell has 96 sites, on the lattice of r²SCAN in our DFT code, with one mean-value k-point, a cutoff of 500 eV and the PAW files B_GW, Hf_sv_GW, O_GW_new, Si and Ti_sv_GW. Its charge has a uniform background, and its forces no correction for that. Each run began with a rough one in PBEsol, from neutral atoms, whose mismatch in charge can set off a BRMIX warning there. The form and spin that it starts from were the lowest at this charge in HSE06, in a search of many sites, shapes and spins in our DFT code, on an earlier build, in which this charge is stable for some Fermi levels. That leaves out states whose carrier spreads into the host's bands. Such a search misses a lower form in about 4% of cases. r²SCAN relaxed that start, and moved the light atom (B#1) by ±0.02 Å along three axes. The other force constants began as the perfect supercell's in r²SCAN, with guessed springs for new bonds. Those that a local mode needs were then calculated, by further moves along it, until at least 95% of it lay along calculated moves. That analysis is by our own code. To compare methods, the screened hybrid HSE06 and the GGAs PBEsol and RPBE were each set to relax the defect in that cell, and to move it there along the highest of those modes, up to three (only the highest of a degenerate set), allowing for a small change in their shape. All keep that one lattice. Each method's own would change its values. There is no dispersion term, spin–orbit coupling, temperature or zero-point expansion of the lattice.", "lab_check": "For modes of heavier atoms, r²SCAN passed a check against 45 measured lines in semiconductors, with none in an oxide. It found no mode for one. Its harmonic values of the rest were 2.0% off on average and 9% at worst, and its changes between defects in one host were 8% off, with the right sign in 269 of the 270 that were over 3%. HSE06 was about 2% off, and PBEsol and RPBE 3 to 4% too low. Over both H and heavier atoms, 45 isotope shifts were 4.6% off. Most of the measured lines were read in abstracts, reviews and tables, and no mode in a gap of the host's bands was among them.", "known_error": "In 95 defects in oxides, nitrides and other crystals with wide gaps, a cell of about twice this size changed local modes by 0.5% on average and 2.6% at most, but for one that relaxed otherwise. A 2×2×2 k-mesh changed those of about 120 defects by 0.2% on average and 3% at most. Harder PAW files at 950 eV changed 115 defects' modes by 0.5% on average and 7% at most. Moving every atom changed three defects' by at most 0.2%. A mode near a band's edge can count as local in one cell and not in another, and one can be missed if it's weakly localised, above all in a gap, or if it lies mostly on a displaced neighbour. Under 1,000 cm⁻¹ HSE06's values, which come from its forces, are now and then rough. ", "definitions": "A local mode here lies outside the perfect crystal's phonon bands (over 1% above their top, or in a gap and 2.5% clear of them), and has at least 30% of its kinetic energy on the light atoms and their neighbours. The defect's other atoms may have modes of their own, which are given apart, and only where they were calculated and lie over 2% above the bands. The point group is that of the atoms within about 3 Å of the defect, to 0.05 Å. Modes that it makes degenerate are given as one, at their mean, since the cell's shape and its k-points can split them, and can lower the point group too. Wavenumbers are harmonic unless they're called anharmonic, and are for each element's commonest isotope. Whether a mode shows in infrared absorption or Raman scattering isn't calculated. A light atom's force constants and own wavenumbers are with every other atom held, along its three principal axes, and aren't lines of a spectrum. Its quartiles are those of the wavenumbers among which its kinetic energy along that axis is shared once all atoms move. Inside the host's bands these are rough, since they rest mostly on the perfect crystal's force constants, and are no sharp lines. A small v is a vacancy.", "structure_in_r²SCAN": {"shape": "One B lies on a 4-fold site of Si, with 4 O at 1.48 to 1.52 Å. One Ti lies 0.36 Å from an 8-fold site of Hf, with 8 O at 1.99 to 2.66 Å. Those two atoms are 2.68 Å apart.", "point_group": "C2v", "atoms_Å": {"B#1": "0.000 0.000 0.000", "O#2": "0.000 1.143 0.941", "O#3": "0.000 -1.143 0.941", "O#4": "-1.116 0.000 -1.036", "O#5": "1.117 0.000 -1.036", "Ti#6": "0.000 0.000 -2.681", "O#7": "-1.988 0.000 -3.364", "O#8": "1.988 0.000 -3.365"}, "largest_force_left_eV/Å": 0.006}, "electrons_in_r²SCAN": {"net_spin_μB": 0, "least_gap_within_one_spin_at_the_k_point_eV": 3.18, "energies_of_other_net_spins_above_it_unrelaxed_eV": {"2 μB": 3.46}}, "top_of_the_host's_phonon_bands_in_r²SCAN": "1117 cm⁻¹, from the force constants of a perfect cell of 180 sites. Those lack the long-range field of the longest longitudinal optical waves, which may lie higher, or in a gap. Without that field a gap among the optical bands can also close, and a mode in it then isn't listed.", "local_modes": [{"r²SCAN_wavenumber_cm⁻¹": 838, "degeneracy": 1, "lies": "in the gap between the host's phonon bands, from 681 to 877 cm⁻¹", "shares_of_its_kinetic_energy": {"B#1": 0.56, "O#2": 0.06, "O#3": 0.06}, "moves_for_a_longest_of_1": {"B#1": "0.00 -1.00 0.00", "O#2": "0.00 0.27 0.05", "O#3": "0.00 0.26 -0.05", "O#4": "0.00 0.12 0.00", "O#5": "0.00 0.12 0.00"}, "changes_of_bonds_with_those_moves": {"B#1–O#2": 1.01, "B#1–O#3": -1.01}, "direction_of_B#1's_move": "90° from the c axis", "isotopes_in_r²SCAN": [{"change": "¹⁰B in place of ¹¹B at B#1", "no_value": "It then mixes with other modes, or no longer counts as local."}], "by_method_cm⁻¹": {"r²SCAN": 838, "HSE06": 862, "PBEsol": 829, "RPBE": 832}, "methods'_range_as_%_of_their_mean": 4.0}, {"r²SCAN_wavenumber_cm⁻¹": 821, "degeneracy": 1, "lies": "in the gap between the host's phonon bands, from 681 to 877 cm⁻¹", "shares_of_its_kinetic_energy": {"B#1": 0.48, "O#4": 0.08, "O#5": 0.08, "O#7": 0.07, "O#8": 0.06, "O#2": 0.02, "O#3": 0.02}, "moves_for_a_longest_of_1": {"B#1": "0.02 0.00 1.00", "O#2": "0.00 0.17 -0.04", "O#3": "0.00 -0.17 -0.04", "O#4": "-0.30 0.00 -0.18", "O#5": "0.29 0.00 -0.18", "O#7": "-0.27 0.00 -0.17", "O#8": "0.26 0.00 -0.16"}, "changes_of_bonds_with_those_moves": {"B#1–O#2": -0.53, "B#1–O#3": -0.53, "B#1–O#4": 1.03, "B#1–O#5": 1.0}, "direction_of_B#1's_move": "1° from the c axis", "isotopes_in_r²SCAN": [{"change": "¹⁰B in place of ¹¹B at B#1", "wavenumber_cm⁻¹": 836, "shift_cm⁻¹": 15.1}], "by_method_cm⁻¹": {"r²SCAN": 821, "HSE06": 833, "PBEsol": 820, "RPBE": 833}, "methods'_range_as_%_of_their_mean": 1.6}, {"r²SCAN_wavenumber_cm⁻¹": 783, "degeneracy": 1, "lies": "in the gap between the host's phonon bands, from 681 to 877 cm⁻¹", "shares_of_its_kinetic_energy": {"B#1": 0.65, "O#5": 0.07, "O#4": 0.07, "O#2": 0.03, "O#3": 0.03, "Ti#6": 0.02}, "moves_for_a_longest_of_1": {"B#1": "-1.00 0.01 0.02", "O#2": "0.17 0.00 0.00", "O#3": "0.17 -0.01 0.00", "O#4": "0.26 0.00 -0.07", "O#5": "0.27 0.00 0.07", "Ti#6": "-0.09 0.00 0.00", "O#7": "0.12 0.00 0.04", "O#8": "0.12 0.00 -0.04"}, "changes_of_bonds_with_those_moves": {"B#1–O#4": -0.86, "B#1–O#5": 0.9}, "direction_of_B#1's_move": "89° from the c axis", "isotopes_in_r²SCAN": [{"change": "¹⁰B in place of ¹¹B at B#1", "wavenumber_cm⁻¹": 807, "shift_cm⁻¹": 24.3}], "by_method_cm⁻¹": {"r²SCAN": 783, "HSE06": 790, "PBEsol": 776, "RPBE": 786}, "methods'_range_as_%_of_their_mean": 1.8}, {"r²SCAN_wavenumber_cm⁻¹": 760, "degeneracy": 1, "lies": "in the gap between the host's phonon bands, from 681 to 877 cm⁻¹", "motion": "It's mostly a motion of other atoms, with under a tenth of its kinetic energy on B#1.", "shares_of_its_kinetic_energy": {"O#4": 0.27, "O#5": 0.27, "O#2": 0.17, "O#3": 0.17, "B#1": 0.05}, "moves_for_a_longest_of_1": {"B#1": "0.00 0.01 -0.51", "O#2": "0.00 -0.79 0.04", "O#3": "0.00 0.79 0.04", "O#4": "-1.00 0.00 0.00", "O#5": "1.00 0.00 0.00", "O#7": "-0.07 0.00 0.08", "O#8": "0.07 0.00 0.07"}, "changes_of_bonds_with_those_moves": {"B#1–O#2": -0.27, "B#1–O#3": -0.26, "B#1–O#4": 0.39, "B#1–O#5": 0.39}, "isotopes_in_r²SCAN": [{"change": "¹⁰B in place of ¹¹B at B#1", "wavenumber_cm⁻¹": 761, "shift_cm⁻¹": 1.2}]}], "light_atoms_in_r²SCAN": [{"atom": "B#1", "neighbours_Å": {"O#2": 1.481, "O#3": 1.481, "O#4": 1.522, "O#5": 1.523}, "principal_axes": [{"axis": "0.01 0.00 1.00", "force_constant_eV/Å²": 26.8, "own_wavenumber_cm⁻¹": 814, "quartiles_cm⁻¹": [820, 820, 870]}, {"axis": "0.00 1.00 0.00", "force_constant_eV/Å²": 24.2, "own_wavenumber_cm⁻¹": 773, "quartiles_cm⁻¹": [680, 840, 840]}, {"axis": "1.00 0.00 -0.01", "force_constant_eV/Å²": 19.5, "own_wavenumber_cm⁻¹": 694, "quartiles_cm⁻¹": [500, 780, 780]}]}], "bonds_by_method_Å": {"mean from B#1 to O#2, O#3, O#4 and O#5": {"r²SCAN": 1.502, "HSE06": 1.498, "PBEsol": 1.504, "RPBE": 1.503}}, "host_crystal": {"primitive_cell_Å": ["3.2906 3.2906 2.9854", "-3.2906 -3.2906 2.9854", "3.2906 -3.2906 -2.9854"], "supercell_matrices": {"96 sites": [[-2, 0, 0], [0, 0, -2], [-2, -2, -2]]}}, "run_times": ["r²SCAN relaxation, force constants and local modes, in VASP, in the small cell (96 atoms): 7,747 s on 16 vCPUs (Intel Xeon).", "HSE06 relaxation and displacements, in VASP, in the small cell (96 atoms): 6,580 s on 32 vCPUs (AMD EPYC).", "PBEsol relaxation and displacements, in VASP, in the small cell (96 atoms): 1,572 s on 16 vCPUs (AMD EPYC).", "RPBE relaxation and displacements, in VASP, in the small cell (96 atoms): 1,764 s on 16 vCPUs (Intel Xeon).", "r²SCAN single point at another spin, in VASP, in the small cell (96 atoms): 569 s on 16 vCPUs (Intel Xeon)."]}